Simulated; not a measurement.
{"formula": "BaGa2O4", "space_group": "Cmc2_1", "property": "Raman spectrum", "method": {"name": "harmonic modes at Γ, from force constants, Born charges and Raman tensors by perturbation theory in r²SCAN, with Placzek's formula for a powder's areas at 532 nm and 300 K, off resonance", "program": "The DFT code, with our own scripts for the modes, their symmetries and their areas", "known_error": "In our tests on 40 insulators, half of 110 measured Raman lines were met within 1.4%, and nine in ten within 7%; the line of largest area was the one that is measured strongest in 8 of 10 crystals (whose spectra we took from memory), and no efficiency was set against a measured one."}, "notes": ["Strongest means of largest area. Widths aren't calculated, and a narrow line may stand taller.", "Only a few kinds of bond are examined in naming a mode's motion, so it may also stretch others.", "The remaining notes are on the crystal's structure and ground state.", "The gap in r²SCAN is typically 20 to 30% too narrow, by our tests."], "caution": "Some of these results are doubtful; see the notes after them.", "structure": {"cell": {"a": 8.51, "b": 18.835, "c": 5.337}, "sites": [["Ba", "4a", 0, 0.1195, 0], ["Ba", "4a", 0, 0.37, 0.4643], ["Ga", "8b", 0.2042, 0.2102, 0.4728], ["Ga", "8b", 0.216, 0.0442, 0.4935], ["O", "4a", 0, 0.0525, 0.4845], ["O", "4a", 0, 0.2205, 0.3655], ["O", "8b", 0.2101, 0.3732, 0.8515], ["O", "8b", 0.2116, 0.2107, 0.818], ["O", "8b", 0.2243, 0.4635, 0.324]], "relaxed_in": "r²SCAN", "starting_structure": "a guess, made by putting other elements into another crystal's structure, and relaxing or resizing it with learned potentials"}, "values": {"lines_allowed_by_symmetry": 81, "strongest_line_cm-1": 484, "strongest_line_percent_of_area": 13, "strongest_line_efficiency_1e-9_per_cm_per_sr": 28, "total_efficiency_1e-9_per_cm_per_sr": 210, "lines": [{"frequency_cm-1": 70, "symmetry": "B2", "area_percent_of_strongest": "<1", "kinetic_energy_and_motion": "Ba 96%"}, {"frequency_cm-1": 77, "symmetry": "A1", "area_percent_of_strongest": 12, "kinetic_energy_and_motion": "Ba 85%"}, {"frequency_cm-1": 78, "symmetry": "A2", "area_percent_of_strongest": 5, "kinetic_energy_and_motion": "Ba 71%, O 15%"}, {"frequency_cm-1": 82, "symmetry": "B1", "area_percent_of_strongest": 1, "kinetic_energy_and_motion": "Ga 60%, O 35%"}, {"frequency_cm-1": 83, "symmetry": "A1", "area_percent_of_strongest": 13, "kinetic_energy_and_motion": "Ba 80%"}, {"frequency_cm-1": 85, "symmetry": "B2", "area_percent_of_strongest": "<1", "kinetic_energy_and_motion": "Ba 80%"}, {"frequency_cm-1": 91, "symmetry": "A2", "area_percent_of_strongest": 3, "kinetic_energy_and_motion": "Ga 47%, O 27%, Ba 26%"}, {"frequency_cm-1": 93, "symmetry": "B2", "area_percent_of_strongest": 1, "kinetic_energy_and_motion": "Ba 90%"}, {"frequency_cm-1": 95, "symmetry": "A1", "area_percent_of_strongest": 9, "kinetic_energy_and_motion": "Ba 76%"}, {"frequency_cm-1": 99, "symmetry": "A1", "area_percent_of_strongest": 2, "kinetic_energy_and_motion": "Ga 55%, O 33%"}, {"frequency_cm-1": 99, "symmetry": "B1", "area_percent_of_strongest": 5, "kinetic_energy_and_motion": "Ga 44%, O 33%, Ba 23%"}, {"frequency_cm-1": 105, "symmetry": "A2", "area_percent_of_strongest": 2, "kinetic_energy_and_motion": "Ba 60%, Ga 32%"}, {"frequency_cm-1": 106, "symmetry": "B1", "area_percent_of_strongest": "<1", "kinetic_energy_and_motion": "Ba 52%, Ga 36%"}, {"frequency_cm-1": 113, "symmetry": "B1", "area_percent_of_strongest": 3, "kinetic_energy_and_motion": "Ga 41%, Ba 39%, O 20%"}, {"frequency_cm-1": 117, "symmetry": "B2", "area_percent_of_strongest": 11, "kinetic_energy_and_motion": "O 61%, Ba 29%"}, {"frequency_cm-1": 117, "symmetry": "A1", "area_percent_of_strongest": 6, "kinetic_energy_and_motion": "Ba 61%, O 21%, Ga 18%"}, {"frequency_cm-1": 122, "symmetry": "B2", "area_percent_of_strongest": 1, "kinetic_energy_and_motion": "Ba 41%, O 39%, Ga 20%"}, {"frequency_cm-1": 124, "symmetry": "A2", "area_percent_of_strongest": 1, "kinetic_energy_and_motion": "Ga 74%, O 21%"}, {"frequency_cm-1": 139, "symmetry": "A1", "area_percent_of_strongest": 8, "kinetic_energy_and_motion": "O 52%, Ga 35%"}, {"frequency_cm-1": 141, "symmetry": "A2", "area_percent_of_strongest": "<1", "kinetic_energy_and_motion": "Ga 68%, O 16%, Ba 16%"}, {"frequency_cm-1": 146, "symmetry": "B1", "area_percent_of_strongest": 3, "kinetic_energy_and_motion": "Ga 46%, Ba 34%, O 20%"}, {"frequency_cm-1": 155, "symmetry": "A1", "area_percent_of_strongest": 10, "kinetic_energy_and_motion": "O 67%, Ga 18%, Ba 15%"}, {"frequency_cm-1": 155, "symmetry": "A2", "area_percent_of_strongest": 1, "kinetic_energy_and_motion": "Ga 64%, O 20%, Ba 17%"}, {"frequency_cm-1": 169, "symmetry": "B2", "area_percent_of_strongest": 6, "kinetic_energy_and_motion": "O 62%, Ga 29%"}, {"frequency_cm-1": 177, "symmetry": "B2", "area_percent_of_strongest": "<1", "kinetic_energy_and_motion": "O 66%, Ga 31%"}, {"frequency_cm-1": 181, "symmetry": "A1", "area_percent_of_strongest": 3, "kinetic_energy_and_motion": "O 78%, Ga 20%"}, {"frequency_cm-1": 186, "symmetry": "B2", "area_percent_of_strongest": "<1", "kinetic_energy_and_motion": "O 54%, Ga 41%"}, {"frequency_cm-1": 202, "symmetry": "A1", "area_percent_of_strongest": 2, "kinetic_energy_and_motion": "Ga 46%, O 46%"}, {"frequency_cm-1": 206, "symmetry": "A2", "area_percent_of_strongest": "<1", "kinetic_energy_and_motion": "O 84%, Ga 15%"}, {"frequency_cm-1": 210, "symmetry": "B2", "area_percent_of_strongest": 3, "kinetic_energy_and_motion": "O 69%, Ga 31%"}, {"frequency_cm-1": 212, "symmetry": "B1", "area_percent_of_strongest": 8, "kinetic_energy_and_motion": "O 67%, Ga 29%"}, {"frequency_cm-1": 218, "symmetry": "A1", "area_percent_of_strongest": 34, "kinetic_energy_and_motion": "O 72%, Ga 26%"}, {"frequency_cm-1": 226, "symmetry": "A2", "area_percent_of_strongest": 10, "kinetic_energy_and_motion": "O 68%, Ga 31%"}, {"frequency_cm-1": 237, "symmetry": "A2", "area_percent_of_strongest": 19, "kinetic_energy_and_motion": "O 78%, Ga 21%"}, {"frequency_cm-1": 241, "symmetry": "B1", "area_percent_of_strongest": 1, "kinetic_energy_and_motion": "Ga 66%, O 34%"}, {"frequency_cm-1": 243, "symmetry": "A1", "area_percent_of_strongest": 9, "kinetic_energy_and_motion": "Ga 58%, O 42%"}, {"frequency_cm-1": 245, "symmetry": "B2", "area_percent_of_strongest": 1, "kinetic_energy_and_motion": "Ga 51%, O 45%"}, {"frequency_cm-1": 248, "symmetry": "B1", "area_percent_of_strongest": 5, "kinetic_energy_and_motion": "O 78%, Ga 22%"}, {"frequency_cm-1": 248, "symmetry": "B2", "area_percent_of_strongest": 6, "kinetic_energy_and_motion": "Ga 56%, O 44%"}, {"frequency_cm-1": 254, "symmetry": "A2", "area_percent_of_strongest": 6, "kinetic_energy_and_motion": "Ga 65%, O 33%"}, {"frequency_cm-1": 258, "symmetry": "B1", "area_percent_of_strongest": 5, "kinetic_energy_and_motion": "Ga 73%, O 26%"}, {"frequency_cm-1": 260, "symmetry": "B2", "area_percent_of_strongest": 5, "kinetic_energy_and_motion": "Ga 80%, O 20%"}, {"frequency_cm-1": 270, "symmetry": "A2", "area_percent_of_strongest": 2, "kinetic_energy_and_motion": "Ga 73%, O 26%"}, {"frequency_cm-1": 274, "symmetry": "A1", "area_percent_of_strongest": 18, "kinetic_energy_and_motion": "O 62%, Ga 35%"}, {"frequency_cm-1": 281, "symmetry": "A1", "area_percent_of_strongest": 20, "kinetic_energy_and_motion": "O 56%, Ga 43%"}, {"frequency_cm-1": 295, "symmetry": "B1", "area_percent_of_strongest": 6, "kinetic_energy_and_motion": "O 56%, Ga 42%"}, {"frequency_cm-1": 305, "symmetry": "A1", "area_percent_of_strongest": 23, "kinetic_energy_and_motion": "O 66%, Ga 33%"}, {"frequency_cm-1": 308, "symmetry": "B2", "area_percent_of_strongest": 6, "kinetic_energy_and_motion": "O 75%, Ga 24%"}, {"frequency_cm-1": 322, "symmetry": "B2", "area_percent_of_strongest": 7, "kinetic_energy_and_motion": "O 73%, Ga 26%"}, {"frequency_cm-1": 333, "symmetry": "A1", "area_percent_of_strongest": 26, "kinetic_energy_and_motion": "O 68%, Ga 32%"}, {"frequency_cm-1": 350, "symmetry": "B2", "area_percent_of_strongest": 2, "kinetic_energy_and_motion": "O 83%, Ga 17%"}, {"frequency_cm-1": 380, "symmetry": "A1", "area_percent_of_strongest": 89, "kinetic_energy_and_motion": "O 72%, Ga 27%"}, {"frequency_cm-1": 409, "symmetry": "B2", "area_percent_of_strongest": 5, "kinetic_energy_and_motion": "O 56%, Ga 43%"}, {"frequency_cm-1": 459, "symmetry": "A2", "area_percent_of_strongest": 22, "kinetic_energy_and_motion": "O 90%; stretches Ga–O"}, {"frequency_cm-1": 470, "symmetry": "B1", "area_percent_of_strongest": 10, "kinetic_energy_and_motion": "O 86%; stretches Ga–O"}, {"frequency_cm-1": 484, "symmetry": "A1", "area_percent_of_strongest": 100, "kinetic_energy_and_motion": "O 89%; stretches Ga–O"}, {"frequency_cm-1": 503, "symmetry": "A2", "area_percent_of_strongest": 3, "kinetic_energy_and_motion": "O 77%, Ga 23%; stretches Ga–O"}, {"frequency_cm-1": 507, "symmetry": "B1", "area_percent_of_strongest": 14, "kinetic_energy_and_motion": "O 77%, Ga 23%; stretches Ga–O"}, {"frequency_cm-1": 512, "symmetry": "A1", "area_percent_of_strongest": 12, "kinetic_energy_and_motion": "O 77%, Ga 23%; stretches Ga–O"}, {"frequency_cm-1": 513, "symmetry": "B2", "area_percent_of_strongest": 7, "kinetic_energy_and_motion": "O 78%, Ga 22%; stretches Ga–O"}, {"frequency_cm-1": 517, "symmetry": "B1", "area_percent_of_strongest": 9, "kinetic_energy_and_motion": "O 76%, Ga 24%; stretches Ga–O"}, {"frequency_cm-1": 525, "symmetry": "A2", "area_percent_of_strongest": 19, "kinetic_energy_and_motion": "O 77%, Ga 23%; stretches Ga–O"}, {"frequency_cm-1": 536, "symmetry": "A1", "area_percent_of_strongest": 86, "kinetic_energy_and_motion": "O 84%, Ga 16%; stretches Ga–O"}, {"frequency_cm-1": 541, "symmetry": "B2", "area_percent_of_strongest": 18, "kinetic_energy_and_motion": "O 80%, Ga 20%; stretches Ga–O"}, {"frequency_cm-1": 574, "symmetry": "B2", "area_percent_of_strongest": "<1", "kinetic_energy_and_motion": "O 80%, Ga 20%; stretches Ga–O"}, {"frequency_cm-1": 654, "symmetry": "B2", "area_percent_of_strongest": 2, "kinetic_energy_and_motion": "O 89%; stretches Ga–O"}, {"frequency_cm-1": 655, "symmetry": "B1", "area_percent_of_strongest": 1, "kinetic_energy_and_motion": "O 90%; stretches Ga–O"}, {"frequency_cm-1": 657, "symmetry": "A2", "area_percent_of_strongest": "<1", "kinetic_energy_and_motion": "O 89%; stretches Ga–O"}, {"frequency_cm-1": 658, "symmetry": "A1", "area_percent_of_strongest": 1, "kinetic_energy_and_motion": "O 88%; stretches Ga–O"}, {"frequency_cm-1": 660, "symmetry": "B1", "area_percent_of_strongest": "<1", "kinetic_energy_and_motion": "O 88%; stretches Ga–O"}, {"frequency_cm-1": 663, "symmetry": "A2", "area_percent_of_strongest": 8, "kinetic_energy_and_motion": "O 88%; stretches Ga–O"}, {"frequency_cm-1": 668, "symmetry": "A1", "area_percent_of_strongest": 5, "kinetic_energy_and_motion": "O 89%; stretches Ga–O"}, {"frequency_cm-1": 669, "symmetry": "B1", "area_percent_of_strongest": 2, "kinetic_energy_and_motion": "O 92%; stretches Ga–O"}, {"frequency_cm-1": 687, "symmetry": "A2", "area_percent_of_strongest": "<1", "kinetic_energy_and_motion": "O 92%; stretches Ga–O"}, {"frequency_cm-1": 714, "symmetry": "A1", "area_percent_of_strongest": 1, "kinetic_energy_and_motion": "O 90%; stretches Ga–O"}, {"frequency_cm-1": 717, "symmetry": "B2", "area_percent_of_strongest": "<1", "kinetic_energy_and_motion": "O 97%; stretches Ga–O"}, {"frequency_cm-1": 738, "symmetry": "B2", "area_percent_of_strongest": "<1", "kinetic_energy_and_motion": "O 93%; stretches Ga–O"}, {"frequency_cm-1": 779, "symmetry": "B1", "area_percent_of_strongest": 3, "kinetic_energy_and_motion": "O 97%; stretches Ga–O"}, {"frequency_cm-1": 783, "symmetry": "A2", "area_percent_of_strongest": "<1", "kinetic_energy_and_motion": "O 97%; stretches Ga–O"}, {"frequency_cm-1": 797, "symmetry": "A2", "area_percent_of_strongest": 4, "kinetic_energy_and_motion": "O 93%; stretches Ga–O"}, {"frequency_cm-1": 805, "symmetry": "B1", "area_percent_of_strongest": "<1", "kinetic_energy_and_motion": "O 94%; stretches Ga–O"}], "optical_modes_by_where_symmetry_allows_them": {"Raman": "19A2", "Raman and infrared": "22A1 + 18B1 + 22B2"}, "mean_electronic_permittivity": 3.29}, "ground_state": {"method": "r²SCAN", "program": "dft", "energy_above_hull_meV_per_atom": 0, "magnetic_order": "none"}, "notes_on_the_results": {"notes": ["The line at 380 cm⁻¹ is 89% as strong as the strongest, so a small error could make them change places.", "In the vibration at 484 cm⁻¹, with the largest move of an atom taken as 0.1 Å, the first-order changes of length include −0.02 to +0.07 Å for Ga–O (1.84 to 1.85 Å long) and −0.10 to +0.01 Å for Ba–O (2.67 to 3.10 Å long, and changing most at 2.67).", "For the three strongest lines, the sites with at least 15% of the kinetic energy are: O4 (81%) in the A1 line at 484 cm⁻¹; O2 (63%) and Ga1 (27%) in the A1 line at 380 cm⁻¹; O3 (49%) and O5 (31%) in the A1 line at 536 cm⁻¹. An element's sites are numbered in the structure's order.", "Polar modes are given at their transverse frequencies, with only the Raman area that is scattered within about 15 cm⁻¹ of those. Their longitudinal and oblique waves scatter at other frequencies, up to 834 cm⁻¹, and are left out of the lines, the total and the shares.", "A separate calculation of its harmonic spectrum, by frozen waves, found no imaginary mode at its own wavevectors."]}, "run_times": {"this_property": ["r²SCAN DFPT Γ-point phonons, permittivity and Born charges with their ground state (28 atoms, 24 k-points, further k-points of its own for the field's response): 2.2 min on 16 vCPUs (AMD EPYC).", "r²SCAN DFPT Raman tensors and χ⁽²⁾ with their ground state (28 atoms, 12 k-points, 45-point k-mesh for the density and further k-points of its own for the field's response): 2.3 min on 16 vCPUs (AMD EPYC).", "Together these used 73 vCPU-minutes."]}}